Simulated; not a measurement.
{"material": "I-43d Sc₄C₃(110) on P-1 In₄Sn₃O₁₂(001)", "family": "junctions of semiconductors and insulators", "design": {"substrate": "In4Sn3O12", "film": "Sc4C3", "fit": 1}, "method": "One abrupt interface between two stoichiometric slabs in vacuum, at 0 K, with the film strained to the substrate. Indices are on the axes of each space group's standard setting. Each crystal was relaxed beforehand in r²SCAN+rVV10 in VASP. The learned potential PET-MAD ranked its faces and endings, and with D3 chose the arrangement, and but for magnetic metals and some other magnets set the film's thinning and inner displacements and each slab's far face, which DFT holds as they are. r²SCAN+rVV10 in our DFT code (PAW, 480 eV, dipole correction) relaxed up to 6 Å on each side of the interface, and the same atoms of each slab alone, for up to three pairs of endings. The values are those of the pair with the highest work of separation less the cost of its two cuts, which is the potential's less what the bare slabs gain in DFT. Band edges are those of the unstrained bulk crystals in HSE06, plus any spin–orbit shift from r²SCAN in VASP, lined up by the atoms' potentials in each slab's middle, and followed to the interface along any field there.", "check_against_measurements": {"summary": "The valence offsets were compared with published measurements on 103 pairs, whatever face was measured, and the conduction offsets on 40, many of them derived from measured gaps. They were 0.91 and 0.93 eV off (root mean square). Half of the valence offsets were within 0.38 eV, but 19 missed by over 1 eV, and the worst by 3.9 eV. Sorted afterwards, those with a face that is said to be made neutral by a partly filled plane, or with a warning of a field, did no better than predicting no change, and those with a gap of over 6 eV were about 1.2 eV off. The work and the dipole are unchecked. About a fifth of the library was added after this comparison: most of its magnets, ordered alloys and semimetals, every crystal of over 24 atoms, and those with Pr, Nd or a noble gas.", "properties": {"valence offset": {"bar": "missed, with a mean error in a change of 0.92 eV, against a bar of 0.35 and 1.76 for predicting no change", "least_change_taken_as_resolved": "0.95 eV"}, "conduction offset": {"bar": "missed, with a mean error in a change of 0.70 eV, against a bar of 0.35 and 1.42 for predicting no change", "least_change_taken_as_resolved": "0.95 eV"}}}, "warnings": ["Only those faces of In₄Sn₃O₁₂ that have small cells were tried, so it may have one of lower energy.", "In₄Sn₃O₁₂ is an ordered cell, which stands for a crystal whose mixed atoms are usually disordered.", "Nothing tests how far the two crystals would react in time, or whether this interface could be grown. Other faces, endings or oxygen contents can give very different values."], "caution": "Some of these results are doubtful; see the notes after them.", "substrate": {"formula": "In4Sn3O12", "space_group": "P-1", "lattice_lengths_A": [6.178, 6.266, 12.492], "face": "(001)", "cells_in_the_ending": 1, "outer_planes_before_relaxing": "SnO₂, InO at 0.6 Å, O at 1.4 Å, InO at 1.9 Å", "on_the_relaxed_bare_face": "each element's outermost atom lies at a depth of 0.0 Å for O, 0.5 Å for Sn and 1.0 Å for In", "hse06_gap_eV": 2.78, "r2scan_rvv10_gap_without_spin_orbit_coupling_eV": 1.78, "spin_orbit_coupling_included": true, "bare_ionisation_energy_eV": 8.17, "bare_electron_affinity_eV": 5.39}, "film": {"formula": "Sc4C3", "space_group": "I-43d", "lattice_lengths_A": [7.194, 7.194, 7.194], "face": "(110)", "cells_in_the_ending": 1, "outer_planes_before_relaxing": "Sc, ScC at 0.6 Å, C at 1.3 Å, ScC at 2.0 Å (the cut goes through a plane of Sc₂, and leaves it partly filled, with Sc)", "on_the_relaxed_bare_face": "each element's outermost atom lies at a depth of 0.0 Å for Sc and 0.5 Å for C", "note": "The lattice lengths are the unstrained crystal's, and the bare levels the strained film's.", "hse06_gap_eV": 0.97, "r2scan_rvv10_gap_without_spin_orbit_coupling_eV": 0.53, "spin_orbit_coupling_included": false, "bare_ionisation_energy_eV": 3.75, "bare_electron_affinity_eV": 2.78}, "fit": "2 cells of Sc₄C₃(110) on 2 of In₄Sn₃O₁₂(001), with [1-11] along [010], in 76.4 Å² and 278 atoms; the film is strained by +3.8% and +0.5% in the plane and −1.1% along its normal", "values": {"valence_offset_eV": 3.38, "conduction_offset_eV": 1.57, "work_of_separation_J_per_m2": 3.99, "shortest_distance_across_A": 1.98, "interface_dipole_eV": -1.04, "alignment": "a broken gap (type III), with the lower conduction edge in In₄Sn₃O₁₂ and the higher valence edge in Sc₄C₃"}, "standard_errors": {"work_of_separation_J_per_m2": 0.16, "valence_offset_eV": 0.22, "conduction_offset_eV": 0.22, "interface_dipole_eV": 0.24}, "definitions": {"valence_offset_eV": "The film's valence edge less the substrate's.", "conduction_offset_eV": "The film's conduction edge less the substrate's.", "work_of_separation_J_per_m2": "The energy to part the interface into two relaxed slabs, with the film still strained.", "shortest_distance_across_A": "The shortest distance between an atom of the substrate and one of the film.", "interface_dipole_eV": "How far joining raises the film's levels against the substrate's, from where a common vacuum level puts them.", "standard_errors": "Rough allowances for tied endings, a field in a slab, charge in r²SCAN's bands or a semimetal's gap on the k-mesh. They aren't statistical, and leave out the method's own error."}, "search": ["the learned potential PET-MAD, with D3's dispersion, relaxed 96 placings of 6 pairs of endings, and has a work of separation of 3.59 J/m² for this one", "In₄Sn₃O₁₂ ends, before relaxing and in one cell of its face, in SnO₂, InO at 0.6 Å, O at 1.4 Å, InO at 1.9 Å", "Sc₄C₃ ends, before relaxing and in one cell of its face, in Sc, ScC at 0.6 Å, C at 1.3 Å, ScC at 2.0 Å (the cut goes through a plane of Sc₂, and leaves it partly filled, with Sc)"], "other_endings": ["in the same DFT with Sc₄C₃ ending in Sc, Sc at 0.5 Å, C at 1.1 Å, C at 1.8 Å (the cut goes through a plane of Sc₂, and leaves it partly filled, with Sc), which ranks 0.28 J/m² behind: valence offset +3.06 eV, conduction offset +1.25 eV, dipole −1.85 eV and work of separation 3.68 J/m², with a bare ionisation energy of 3.27 eV for Sc₄C₃ and Sc–O nearest across (its joined cell's furthest atom, of C, moved 2.02 Å; less sure, for a field in a slab, charge in r²SCAN's own bands, states deep in a bare slab's gap, a rearranged joined cell, a rearranged bare slab, the start of a reaction or of mixing and an unsettled relaxation)", "in the same DFT with In₄Sn₃O₁₂ ending in InO₂, SnO at 0.7 Å, O at 1.5 Å, InO at 1.9 Å, which ranks 0.45 J/m² behind: valence offset +3.20 eV, conduction offset +1.39 eV, dipole −1.32 eV and work of separation 3.67 J/m², with a bare ionisation energy of 8.27 eV for In₄Sn₃O₁₂ and Sc–O nearest across (its joined cell's furthest atom, of O, moved 2.37 Å; less sure, for a field in a slab, charge in r²SCAN's own bands, states deep in a bare slab's gap, a rearranged joined cell, a rearranged bare slab and the start of a reaction or of mixing)", "another pair of endings ties with the first, in this ranking or in the potential's alone, so its values could have come first"], "bonding": "shortest distance across 1.98 Å (Sc–O, the film's atom first); contacts within 1.17 times their covalent radii and 0.7 Å of both atoms' shortest: Sc–O 19.6 per nm² at 1.98–2.66 Å, C–Sn 2.6 per nm² at 2.18–2.20 Å", "structure": {"cell_A": [[-1.011, 6.184, 0.0], [-12.355, 0.0, 0.0], [0.0, 0.0, 60.48]], "symbols": "O O Sn O In O In O O Sn O O In O O Sn In O O O O In Sn O O In O O Sn O O In O In O Sn O O O O Sn O In O In O O Sn O O In O O Sn In O O O O In Sn O O In O O Sn O O In O In O Sn O O O O Sn O In O In O O Sn O O In O O Sn In O O O O In Sn O O In O O Sn O O In O In O Sn O O O O Sn O In O In O O Sn O O In O O Sn In O O O O In Sn O O In O O Sn O O In O In O Sn O O Sc Sc C C C Sc Sc Sc Sc C C C Sc Sc Sc Sc C C C Sc Sc Sc Sc C C C Sc Sc Sc Sc C C C Sc Sc Sc Sc C C C Sc Sc Sc Sc C C C Sc Sc Sc Sc C C C Sc Sc Sc Sc C C C Sc Sc Sc Sc C C C Sc Sc Sc Sc C C C Sc Sc Sc Sc C C C Sc Sc Sc Sc C C C Sc Sc Sc Sc C C C Sc Sc Sc Sc C C C Sc Sc Sc Sc C C C Sc Sc Sc Sc C C C Sc Sc Sc Sc C C C Sc Sc", "substrate_atoms": 152, "positions_from_the_learned_potential_A": [[-3.29, 1.64, 6.9], [-5.96, 0.26, 6.77], [-1.44, 1.06, 7.31], [-1.18, 3.17, 7.5], [-3.24, 3.55, 7.81], [-3.58, 5.56, 8.11], [-4.59, 0.53, 8.35], [-4.77, 2.68, 8.9], [-0.88, 1.22, 9.27], [-6.63, 3.22, 9.43], [-6.38, 5.2, 9.67], [-2.46, 3.62, 9.99], [-2.76, 5.78, 10.25], [-3.54, 0.81, 10.44], [-5.85, 3.02, 11.32], [-3.78, 2.65, 11.31], [-5.78, 5.58, 11.75], [-3.87, 4.69, 11.97], [-0.65, 0.03, 11.97], [-4.53, 1.33, 12.86], [-2.32, 2.85, 12.87], [-0.43, 1.95, 13.04], [-2.41, 4.86, 13.53], [-6.5, 4.61, 13.58], [-1.71, 0.53, 14.33], [-3.55, 1.77, 14.65], [-3.75, 3.97, 14.84], [-5.91, 2.34, 15.09], [-5.68, 4.35, 15.47], [-4.3, 0.14, 15.91], [-1.42, 4.83, 15.97], [-0.68, 0.78, 16.24], [-2.54, 1.98, 16.55], [-2.76, 3.92, 17.32], [-4.93, 4.09, 17.39], [-3.69, 0.66, 17.83], [-5.7, 1.33, 17.93], [-2.87, 6.0, 17.98], [-1.23, 3.95, 18.93], [-3.57, 2.44, 18.98], [-5.58, 3.1, 19.08], [-5.35, 5.86, 19.52], [-1.34, 6.03, 19.59], [-0.55, 1.79, 20.36], [-2.42, 2.99, 20.67], [-2.69, 5.13, 20.94], [-4.97, 3.63, 21.01], [-4.6, 5.61, 21.45], [-3.36, 1.43, 21.82], [-6.53, 5.98, 22.07], [-5.72, 2.0, 22.26], [-1.38, 3.24, 22.58], [-3.78, 5.34, 23.33], [-1.69, 5.09, 23.38], [-2.66, 1.82, 23.87], [-0.78, 0.92, 24.04], [-4.74, 2.44, 24.05], [-2.42, 3.69, 24.95], [-6.34, 5.24, 24.95], [-4.47, 4.34, 25.08], [-5.5, 1.08, 25.51], [-3.43, 0.93, 25.79], [-5.63, 2.88, 26.44], [-1.39, 4.08, 26.7], [-0.48, 0.17, 27.03], [-3.68, 4.79, 27.08], [-2.56, 0.62, 27.61], [-2.11, 2.62, 28.13], [-4.33, 1.17, 28.54], [-4.55, 3.26, 28.28], [-6.31, 4.38, 28.48], [-6.91, 6.16, 29.21], [-2.81, 6.16, 29.41], [-1.78, 2.91, 30.43], [-3.85, 3.46, 30.32], [-5.9, 6.03, 31.16], [-9.47, 1.64, 6.9], [-12.13, 0.26, 6.77], [-7.61, 1.06, 7.31], [-7.35, 3.17, 7.5], [-9.42, 3.55, 7.81], [-9.76, 5.56, 8.11], [-10.77, 0.53, 8.35], [-10.95, 2.68, 8.9], [-7.05, 1.22, 9.27], [-12.81, 3.22, 9.43], [-12.56, 5.2, 9.67], [-8.64, 3.62, 9.99], [-8.94, 5.78, 10.25], [-9.72, 0.81, 10.44], [-12.03, 3.02, 11.32], [-9.96, 2.65, 11.31], [-11.96, 5.58, 11.75], [-10.05, 4.69, 11.97], [-6.83, 0.03, 11.97], [-10.7, 1.33, 12.86], [-8.5, 2.85, 12.87], [-6.61, 1.95, 13.04], [-8.59, 4.86, 13.53], [-12.68, 4.61, 13.58], [-7.89, 0.53, 14.33], [-9.73, 1.77, 14.65], [-9.93, 3.97, 14.84], [-12.09, 2.34, 15.09], [-11.86, 4.35, 15.47], [-10.48, 0.14, 15.91], [-7.59, 4.83, 15.97], [-6.86, 0.78, 16.24], [-8.72, 1.98, 16.55], [-8.94, 3.92, 17.32], [-11.11, 4.09, 17.39], [-9.87, 0.66, 17.83], [-11.88, 1.33, 17.93], [-9.05, 6.0, 17.98], [-7.41, 3.95, 18.93], [-9.75, 2.44, 18.98], [-11.76, 3.1, 19.08], [-11.52, 5.86, 19.52], [-7.52, 6.03, 19.59], [-6.73, 1.79, 20.36], [-8.59, 2.99, 20.67], [-8.87, 5.13, 20.94], [-11.14, 3.63, 21.01], [-10.77, 5.61, 21.45], [-9.54, 1.43, 21.82], [-12.71, 5.98, 22.07], [-11.89, 2.0, 22.26], [-7.56, 3.24, 22.58], [-9.96, 5.34, 23.33], [-7.87, 5.09, 23.38], [-8.84, 1.82, 23.87], [-6.95, 0.92, 24.04], [-10.92, 2.44, 24.05], [-8.61, 3.82, 24.96], [-12.61, 5.24, 25.0], [-10.67, 4.42, 25.15], [-11.66, 1.14, 25.54], [-9.61, 0.85, 25.67], [-11.9, 2.95, 26.55], [-7.38, 4.16, 26.65], [-6.72, 0.19, 26.96], [-10.24, 5.0, 27.26], [-8.68, 0.73, 27.55], [-8.48, 2.7, 27.62], [-10.49, 1.26, 28.42], [-10.4, 3.34, 28.41], [-12.34, 4.44, 29.59], [-12.08, 0.18, 29.05], [-7.86, 0.56, 29.49], [-7.37, 2.44, 30.48], [-9.3, 3.27, 30.25], [-11.69, 0.93, 31.02], [-3.19, 5.38, 53.71], [-0.57, 2.28, 53.12], [-10.86, 1.67, 53.29], [-1.63, 4.21, 52.57], [-2.16, 0.86, 52.06], [-11.09, 4.37, 51.92], [-4.38, 4.66, 51.31], [-1.35, 5.99, 51.32], [-1.81, 2.93, 50.73], [-11.87, 2.69, 50.6], [-11.13, 5.78, 50.15], [-2.18, 5.21, 49.38], [-2.89, 0.55, 49.29], [-12.03, 1.37, 48.81], [-12.44, 4.45, 48.82], [-3.4, 3.66, 48.3], [-1.71, 2.13, 48.22], [-10.73, 2.74, 47.59], [-12.36, 5.61, 46.87], [-2.25, 5.99, 46.8], [-0.93, 3.0, 46.31], [-3.77, 1.46, 46.29], [-10.76, 1.35, 45.8], [-2.84, 4.07, 45.73], [-1.21, 1.19, 45.01], [-11.23, 3.68, 44.37], [-12.92, 5.21, 44.29], [-2.98, 2.9, 43.8], [-3.48, 5.99, 43.77], [-12.41, 2.11, 43.27], [-10.72, 0.58, 43.19], [-1.71, 4.28, 42.56], [-2.34, 0.98, 41.84], [-11.26, 4.44, 41.77], [-4.27, 4.55, 41.27], [-1.43, 6.09, 41.26], [-1.74, 2.9, 40.76], [-11.86, 2.52, 40.7], [-11.23, 5.83, 39.98], [-2.21, 5.22, 39.34], [-2.89, 0.57, 39.26], [-11.99, 1.35, 38.77], [-12.5, 4.44, 38.73], [-3.4, 3.66, 38.24], [-1.71, 2.13, 38.16], [-10.73, 2.74, 37.52], [-12.36, 5.61, 36.8], [-2.26, 5.98, 36.78], [-0.93, 2.94, 36.26], [-3.79, 1.48, 36.22], [-10.83, 1.3, 35.71], [-2.8, 4.07, 35.73], [-1.13, 1.12, 34.98], [-11.19, 3.58, 34.43], [-12.94, 5.15, 34.36], [-2.88, 3.07, 33.7], [-3.55, 6.01, 33.83], [-0.28, 1.49, 32.83], [-10.69, 0.52, 33.48], [-1.89, 4.82, 32.53], [-2.56, 1.39, 32.11], [-12.27, 5.1, 31.6], [-3.74, 5.49, 31.04], [-8.86, 2.29, 53.71], [-7.25, 5.37, 53.12], [-5.19, 4.76, 53.29], [-7.31, 1.12, 52.57], [-8.85, 3.95, 52.06], [-4.41, 1.28, 51.92], [-10.06, 1.56, 51.31], [-7.02, 2.9, 51.32], [-8.49, 6.03, 50.73], [-6.2, 5.78, 50.6], [-4.45, 2.69, 50.15], [-7.86, 2.12, 49.38], [-9.57, 3.64, 49.29], [-6.36, 4.46, 48.81], [-5.76, 1.35, 48.82], [-9.07, 0.57, 48.3], [-8.39, 5.22, 48.22], [-5.05, 5.83, 47.59], [-5.68, 2.52, 46.87], [-7.92, 2.9, 46.8], [-7.61, 6.1, 46.31], [-10.45, 4.55, 46.29], [-5.08, 4.44, 45.8], [-8.52, 0.98, 45.73], [-7.89, 4.28, 45.01], [-4.54, 0.58, 44.37], [-6.23, 2.11, 44.29], [-9.66, 5.99, 43.8], [-9.15, 2.9, 43.77], [-6.74, 5.2, 43.27], [-5.05, 3.68, 43.19], [-7.38, 1.19, 42.56], [-9.02, 4.07, 41.84], [-4.58, 1.35, 41.77], [-9.94, 1.46, 41.27], [-7.11, 3.0, 41.26], [-8.43, 5.99, 40.76], [-6.19, 5.61, 40.7], [-4.55, 2.74, 39.98], [-7.89, 2.13, 39.34], [-9.58, 3.66, 39.26], [-6.32, 4.45, 38.77], [-5.81, 1.35, 38.73], [-9.07, 0.57, 38.24], [-8.39, 5.22, 38.16], [-5.05, 5.83, 37.52], [-5.68, 2.52, 36.8], [-7.89, 2.91, 36.78], [-7.6, 6.12, 36.19], [-10.43, 4.55, 36.29], [-5.09, 4.44, 35.71], [-8.49, 1.03, 35.66], [-7.86, 4.3, 34.9], [-4.68, 0.53, 34.4], [-6.23, 2.17, 34.18], [-9.71, 6.0, 33.68], [-9.08, 2.73, 34.03], [-6.55, 5.17, 33.02], [-4.94, 3.76, 33.36], [-7.89, 1.62, 32.54], [-11.14, 3.59, 33.08], [-4.58, 1.89, 31.61], [-10.05, 1.96, 31.57]], "relaxed_positions_A": [[-3.29, 1.64, 6.9], [-5.96, 0.26, 6.77], [-1.44, 1.06, 7.31], [-1.18, 3.17, 7.5], [-3.24, 3.55, 7.81], [-3.58, 5.56, 8.11], [-4.59, 0.53, 8.35], [-4.77, 2.68, 8.9], [-0.88, 1.22, 9.27], [-6.63, 3.22, 9.43], [-6.38, 5.2, 9.67], [-2.46, 3.62, 9.99], [-2.76, 5.78, 10.25], [-3.54, 0.81, 10.44], [-5.85, 3.02, 11.32], [-3.78, 2.65, 11.31], [-5.78, 5.58, 11.75], [-3.87, 4.69, 11.97], [-0.65, 0.03, 11.97], [-4.53, 1.33, 12.86], [-2.32, 2.85, 12.87], [-0.43, 1.95, 13.04], [-2.41, 4.86, 13.53], [-6.5, 4.61, 13.58], [-1.71, 0.53, 14.33], [-3.55, 1.77, 14.65], [-3.75, 3.97, 14.84], [-5.91, 2.34, 15.09], [-5.68, 4.35, 15.47], [-4.3, 0.14, 15.91], [-1.42, 4.83, 15.97], [-0.68, 0.78, 16.24], [-2.54, 1.98, 16.55], [-2.76, 3.92, 17.32], [-4.93, 4.09, 17.39], [-3.69, 0.66, 17.83], [-5.7, 1.33, 17.93], [-2.87, 6.0, 17.98], [-1.23, 3.95, 18.93], [-3.57, 2.44, 18.98], [-5.58, 3.1, 19.08], [-5.35, 5.86, 19.52], [-1.34, 6.03, 19.59], [-0.55, 1.79, 20.36], [-2.42, 2.99, 20.67], [-2.69, 5.13, 20.94], [-4.97, 3.63, 21.01], [-4.6, 5.61, 21.45], [-3.36, 1.43, 21.82], [-6.53, 5.98, 22.07], [-5.72, 2.0, 22.26], [-1.38, 3.24, 22.58], [-3.78, 5.34, 23.33], [-1.69, 5.09, 23.38], [-2.66, 1.82, 23.87], [-0.78, 0.92, 24.04], [-4.74, 2.44, 24.05], [-2.42, 3.71, 24.92], [-6.37, 5.27, 24.94], [-4.49, 4.35, 25.1], [-5.5, 1.11, 25.54], [-3.44, 0.93, 25.78], [-5.66, 2.92, 26.42], [-1.42, 4.08, 26.68], [-0.44, 0.19, 27.04], [-3.68, 4.83, 27.07], [-2.61, 0.62, 27.63], [-2.23, 2.6, 28.01], [-4.39, 1.17, 28.6], [-4.54, 3.28, 28.27], [-6.28, 4.44, 28.49], [-6.92, 6.14, 29.37], [-2.77, 6.16, 29.39], [-1.81, 2.8, 30.5], [-3.86, 3.47, 30.31], [-5.75, 6.04, 31.19], [-9.47, 1.64, 6.9], [-12.13, 0.26, 6.77], [-7.61, 1.06, 7.31], [-7.35, 3.17, 7.5], [-9.42, 3.55, 7.81], [-9.76, 5.56, 8.11], [-10.77, 0.53, 8.35], [-10.95, 2.68, 8.9], [-7.05, 1.22, 9.27], [-12.81, 3.22, 9.43], [-12.56, 5.2, 9.67], [-8.64, 3.62, 9.99], [-8.94, 5.78, 10.25], [-9.72, 0.81, 10.44], [-12.03, 3.02, 11.32], [-9.96, 2.65, 11.31], [-11.96, 5.58, 11.75], [-10.05, 4.69, 11.97], [-6.83, 0.03, 11.97], [-10.7, 1.33, 12.86], [-8.5, 2.85, 12.87], [-6.61, 1.95, 13.04], [-8.59, 4.86, 13.53], [-12.68, 4.61, 13.58], [-7.89, 0.53, 14.33], [-9.73, 1.77, 14.65], [-9.93, 3.97, 14.84], [-12.09, 2.34, 15.09], [-11.86, 4.35, 15.47], [-10.48, 0.14, 15.91], [-7.59, 4.83, 15.97], [-6.86, 0.78, 16.24], [-8.72, 1.98, 16.55], [-8.94, 3.92, 17.32], [-11.11, 4.09, 17.39], [-9.87, 0.66, 17.83], [-11.88, 1.33, 17.93], [-9.05, 6.0, 17.98], [-7.41, 3.95, 18.93], [-9.75, 2.44, 18.98], [-11.76, 3.1, 19.08], [-11.52, 5.86, 19.52], [-7.52, 6.03, 19.59], [-6.73, 1.79, 20.36], [-8.59, 2.99, 20.67], [-8.87, 5.13, 20.94], [-11.14, 3.63, 21.01], [-10.77, 5.61, 21.45], [-9.54, 1.43, 21.82], [-12.71, 5.98, 22.07], [-11.89, 2.0, 22.26], [-7.56, 3.24, 22.58], [-9.96, 5.34, 23.33], [-7.87, 5.09, 23.38], [-8.84, 1.82, 23.87], [-6.95, 0.92, 24.04], [-10.92, 2.44, 24.05], [-8.59, 3.79, 24.97], [-12.58, 5.26, 24.95], [-10.66, 4.4, 25.17], [-11.66, 1.15, 25.54], [-9.62, 0.97, 25.75], [-11.86, 2.97, 26.61], [-7.47, 4.2, 26.74], [-6.71, 0.27, 26.98], [-10.1, 5.02, 27.16], [-8.66, 0.79, 27.57], [-8.54, 2.79, 27.83], [-10.39, 1.3, 28.74], [-10.52, 3.43, 28.44], [-11.52, 4.77, 29.75], [-12.01, 0.0, 29.02], [-7.94, 0.37, 29.48], [-7.24, 2.76, 31.22], [-9.34, 2.75, 31.29], [-11.62, 0.69, 30.98], [-3.16, 5.24, 53.72], [-0.53, 2.13, 53.13], [-10.83, 1.52, 53.3], [-1.6, 4.07, 52.58], [-2.13, 0.72, 52.06], [-11.06, 4.23, 51.93], [-4.35, 4.51, 51.31], [-1.32, 5.84, 51.33], [-1.77, 2.79, 50.74], [-11.84, 2.55, 50.6], [-11.1, 5.64, 50.16], [-2.15, 5.07, 49.38], [-2.86, 0.4, 49.3], [-12.0, 1.23, 48.82], [-12.41, 4.3, 48.83], [-3.37, 3.51, 48.31], [-1.67, 1.98, 48.23], [-10.69, 2.59, 47.6], [-12.33, 5.47, 46.88], [-2.21, 5.84, 46.81], [-0.9, 2.86, 46.32], [-3.73, 1.31, 46.3], [-10.72, 1.2, 45.81], [-2.81, 3.92, 45.74], [-1.17, 1.05, 45.02], [-11.19, 3.53, 44.38], [-12.89, 5.06, 44.3], [-2.94, 2.75, 43.81], [-3.45, 5.84, 43.77], [-12.38, 1.97, 43.28], [-10.69, 0.44, 43.2], [-1.68, 4.14, 42.56], [-2.3, 0.83, 41.84], [-11.23, 4.3, 41.78], [-4.24, 4.4, 41.28], [-1.4, 5.95, 41.27], [-1.71, 2.75, 40.77], [-11.83, 2.38, 40.71], [-11.2, 5.68, 39.99], [-2.18, 5.08, 39.35], [-2.86, 0.42, 39.27], [-11.96, 1.21, 38.78], [-12.46, 4.3, 38.74], [-3.37, 3.51, 38.24], [-1.67, 1.98, 38.16], [-10.69, 2.59, 37.53], [-12.33, 5.47, 36.81], [-2.23, 5.86, 36.82], [-0.89, 2.8, 36.27], [-3.78, 1.36, 36.25], [-10.72, 1.17, 35.72], [-2.76, 3.95, 35.74], [-0.99, 0.98, 35.0], [-11.42, 3.19, 34.54], [-13.02, 5.14, 34.45], [-2.84, 3.17, 33.64], [-3.54, 6.16, 33.8], [-0.09, 1.35, 32.77], [-10.55, 0.36, 33.42], [-2.01, 4.97, 32.59], [-2.46, 1.48, 32.11], [-12.36, 4.88, 31.68], [-3.68, 5.45, 31.04], [-8.83, 2.14, 53.72], [-7.22, 5.22, 53.13], [-5.16, 4.62, 53.3], [-7.27, 0.98, 52.58], [-8.81, 3.81, 52.06], [-4.37, 1.13, 51.93], [-10.02, 1.42, 51.31], [-6.99, 2.75, 51.33], [-8.46, 5.88, 50.74], [-6.17, 5.64, 50.6], [-4.42, 2.55, 50.16], [-7.82, 1.97, 49.38], [-9.54, 3.49, 49.3], [-6.32, 4.32, 48.82], [-5.72, 1.21, 48.83], [-9.04, 0.42, 48.31], [-8.36, 5.08, 48.23], [-5.02, 5.68, 47.6], [-5.64, 2.38, 46.88], [-7.89, 2.75, 46.81], [-7.58, 5.95, 46.32], [-10.42, 4.4, 46.3], [-5.05, 4.3, 45.81], [-8.48, 0.83, 45.74], [-7.86, 4.14, 45.02], [-4.51, 0.44, 44.38], [-6.2, 1.97, 44.3], [-9.63, 5.85, 43.81], [-9.12, 2.75, 43.77], [-6.71, 5.06, 43.28], [-5.02, 3.53, 43.2], [-7.35, 1.05, 42.56], [-8.99, 3.92, 41.84], [-4.54, 1.21, 41.78], [-9.91, 1.31, 41.28], [-7.07, 2.86, 41.27], [-8.39, 5.84, 40.77], [-6.15, 5.47, 40.71], [-4.52, 2.59, 39.99], [-7.85, 1.99, 39.35], [-9.54, 3.51, 39.27], [-6.28, 4.3, 38.78], [-5.78, 1.21, 38.74], [-9.04, 0.42, 38.24], [-8.36, 5.08, 38.16], [-5.02, 5.68, 37.53], [-5.64, 2.38, 36.81], [-7.91, 2.73, 36.66], [-7.55, 5.91, 36.18], [-10.4, 4.37, 36.26], [-5.0, 4.34, 35.71], [-8.45, 0.79, 35.73], [-8.15, 4.09, 34.74], [-4.67, 0.29, 34.58], [-6.22, 2.03, 34.24], [-9.54, 5.82, 33.79], [-9.32, 2.53, 33.44], [-6.54, 5.21, 33.03], [-4.98, 3.6, 33.31], [-7.35, 1.03, 32.57], [-11.5, 3.64, 33.32], [-4.51, 1.91, 31.61], [-9.52, 0.85, 30.76]], "largest_force_eV_per_A": 0.036}, "notes_on_the_results": {"warnings": ["The slab of In₄Sn₃O₁₂ carries a field, by which its levels are put 0.26 eV lower at the interface than in its middle. The values are less sure for that.", "Alone, the slab of Sc₄C₃ has states deep in its gap, as a face that isn't fully reconstructed does. Its bare levels, the dipole and the work may therefore be far from a real surface's, and so may the line-up where the crystals hardly bond.", "In r²SCAN's narrower gaps the two crystals' bands overlap, so charge that passes between them may make the offsets too small.", "The joined cell has rearranged, moving an atom of O in In₄Sn₃O₁₂ by 2.9 Å and an atom of C in Sc₄C₃ by 3.0 Å, and another search could end elsewhere.", "The crystals have begun to react or mix, and the values include that. These atoms have lost at least half of their shortest bonds to their own crystal, and are bonded to the other: 2 Sn of In₄Sn₃O₁₂ (from O to C) and 4 O of In₄Sn₃O₁₂ (from In to Sc).", "Alone, the slab of Sc₄C₃ has rearranged, moving an atom of C by 1.8 Å. Its bare levels are that slab's, and the work is measured against it."]}, "run_times": ["structure search with the learned potential PET-MAD and D3 (278 atoms): 1,239 s on 16 vCPUs (Intel Xeon).", "r²SCAN+rVV10 potentials and edges of a bulk crystal in our DFT code, 2 runs (14 to 38 atoms): 11 to 14 s each on 16 vCPUs (AMD EPYC, Intel Xeon).", "HSE06 band edges of a bulk crystal in our DFT code (38 atoms): 17 s on 60 vCPUs (AMD EPYC).", "HSE06 band edges of a bulk crystal in our DFT code (14 atoms): 14 s on 16 vCPUs (AMD EPYC).", "r²SCAN+rVV10 relaxation of a slab in our DFT code, 5 runs (126 to 278 atoms): 1,556 to 30,519 s each on 16 vCPUs (Intel Xeon).", "r²SCAN+rVV10 single point of a slab in our DFT code, 3 runs (126 to 278 atoms): 596 to 6,593 s each on 16 vCPUs (Intel Xeon).", "r²SCAN+rVV10 relaxation of a slab in our DFT code, 4 runs (152 to 278 atoms): 263 to 2,454 s each on 16 vCPUs (Intel Xeon).", "r²SCAN+rVV10 single point of a slab in our DFT code, 4 runs (152 to 278 atoms): 91 to 869 s each on 16 vCPUs (Intel Xeon)."]}